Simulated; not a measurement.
{"series": "Reactions of Ti(N(CH3)2)2Cl2 in the gas: exchange at Ti–Cl", "what_changes": "the other molecule", "about": "These values are gathered from the members' own records, and the series may have further members that aren't given here. A pair of members is compared in the methods that have both. The methods disagree on it if two put it in opposite orders, each by more than any stated margin, and it's otherwise too close to tell if one is within that margin. Signs are counted likewise. A percentage is null where the mean size is within the margin. Agreement between methods doesn't show that they're right.", "quantities": [{"quantity": "the reaction's enthalpy at 298 K, in kJ/mol", "methods_and_checks": ["Single points in def2-TZVPD in PySCF, on ωB97X-D3(BJ) structures (or in a few cases ωB97X-V's) that the learned potential OrbMol-v2 proposed, with harmonic thermal terms. Each is one reaction of free molecules in the gas, which was listed by rule, and the pair may react faster in another way. Against measurements on small molecules, ωB97M-V missed three of our five marks. Its reaction enthalpies are off by 7 kJ/mol on average (8%) in 27 cases with no transition metal, which passed, and by 20 (24%) in 14 with one, which missed. Its 16 rates of abstraction are off threefold on average, which passed. Its 12 other rates are off twentyfold, and their changes between like cases by 106%, which missed. The worst are its only two of transition metals: Ti(NMe2)4 with NH3 is ten million times too slow, for no known reason, and Fe(CO)4 with H2, which changes spin, 20,000 times too fast. Its 20 activation energies are off by 7 kJ/mol (42%), which missed. In that order CCSD(T), which lacks that Ti case, is off by 6%, 16%, elevenfold, eightfold and 21%. Four more cases have no calculated rate. Nearly all the rates are of silanes and germanes, and none is of Mo, W, Ru, Rh or Ir, nor of an exchange between centres, a silylation, an addition to an oxo or a transfer of O."], "members": [{"member": "Ti(N(CH3)2)2Cl2 + Al(CH3)3 → Ti(N(CH3)2)2(CH3)Cl + Al(CH3)2Cl", "note": "Its own record has doubts.", "ωB97M-V": 17.8, "PW6B95-D3(BJ)": 22.6, "PBE0-D3(BJ)": 23.5, "r²SCAN-D4": 26.4}, {"member": "Ti(N(CH3)2)2Cl2 + AlH3 → TiH(N(CH3)2)2Cl + AlH2Cl", "note": "Its own record has doubts.", "ωB97M-V": 23.0, "PW6B95-D3(BJ)": 30.5, "PBE0-D3(BJ)": 31.8, "r²SCAN-D4": 34.7}, {"member": "Ti(N(CH3)2)2Cl2 + BH3 → TiH(N(CH3)2)2Cl + BH2Cl", "ωB97M-V": 87.3, "PW6B95-D3(BJ)": 92.1, "PBE0-D3(BJ)": 92.0, "r²SCAN-D4": 98.8}, {"member": "Ti(N(CH3)2)2Cl2 + CH3OH → Ti(N(CH3)2)2(CH3O)Cl + HCl", "ωB97M-V": 16.0, "PW6B95-D3(BJ)": 19.4, "PBE0-D3(BJ)": 20.6, "r²SCAN-D4": 16.7}, {"member": "Ti(N(CH3)2)2Cl2 + HCOOH → Ti(N(CH3)2)2(HCOO)Cl + HCl", "note": "Its own record has doubts.", "ωB97M-V": 10.8, "PW6B95-D3(BJ)": 13.5, "PBE0-D3(BJ)": 20.3, "r²SCAN-D4": 12.3}, {"member": "Ti(N(CH3)2)2Cl2 + HI → Ti(N(CH3)2)2ClI + HCl", "ωB97M-V": 9.3, "PW6B95-D3(BJ)": 4.9, "PBE0-D3(BJ)": 4.6, "r²SCAN-D4": 9.6}, {"member": "Ti(N(CH3)2)2Cl2 + N2H4 → Ti(N(CH3)2)2(NH2NH)Cl + HCl", "ωB97M-V": 55.0, "PW6B95-D3(BJ)": 58.1, "PBE0-D3(BJ)": 58.8, "r²SCAN-D4": 58.2}, {"member": "Ti(N(CH3)2)2Cl2 + Si2H6 → Ti(N(CH3)2)2(SiH3)Cl + SiH3Cl", "ωB97M-V": 82.6, "PW6B95-D3(BJ)": 89.5, "PBE0-D3(BJ)": 91.8, "r²SCAN-D4": 100.0}, {"member": "Ti(N(CH3)2)2Cl2 + Si2H6 → TiH(N(CH3)2)2Cl + SiH3SiH2Cl", "ωB97M-V": 100.3, "PW6B95-D3(BJ)": 108.6, "PBE0-D3(BJ)": 109.2, "r²SCAN-D4": 116.3}, {"member": "Ti(N(CH3)2)2Cl2 + SiH3N(CH3)2 → Ti(N(CH3)2)3Cl + SiH3Cl", "ωB97M-V": 27.8, "PW6B95-D3(BJ)": 28.4, "PBE0-D3(BJ)": 27.4, "r²SCAN-D4": 27.5}, {"member": "Ti(N(CH3)2)2Cl2 + SiH4 → Ti(N(CH3)2)2(SiH3)Cl + HCl", "ωB97M-V": 175.4, "PW6B95-D3(BJ)": 176.4, "PBE0-D3(BJ)": 169.6, "r²SCAN-D4": 185.5}, {"member": "Ti(N(CH3)2)2Cl2 + Zn(C2H5)2 → Ti(N(CH3)2)2(C2H5)Cl + Zn(C2H5)Cl", "ωB97M-V": 22.3, "PW6B95-D3(BJ)": 25.6, "PBE0-D3(BJ)": 26.4, "r²SCAN-D4": 32.4}], "agreement": {"margin": 4.0, "all methods": {"on_each_member's_sign": {"agree": 12, "disagree": 0}, "on_each_pair's_order": {"agree": 56, "disagree": 2, "too_close_to_tell": 8}}, "PW6B95-D3(BJ) against ωB97M-V": {"on_each_member's_sign": {"agree": 12, "disagree": 0}, "on_each_pair's_order": {"agree": 59, "disagree": 0, "too_close_to_tell": 7}, "mean_difference": 3.5, "mean_absolute_difference_as_percent_of_the_mean_size": 8.1, "mean_absolute_difference_in_changes_between_members_as_percent_of_their_mean_size": 7.3}, "PBE0-D3(BJ) against ωB97M-V": {"on_each_member's_sign": {"agree": 12, "disagree": 0}, "on_each_pair's_order": {"agree": 56, "disagree": 1, "too_close_to_tell": 9}, "mean_difference": 4.03, "mean_absolute_difference_as_percent_of_the_mean_size": 11.2, "mean_absolute_difference_in_changes_between_members_as_percent_of_their_mean_size": 10.9}, "r²SCAN-D4 against ωB97M-V": {"on_each_member's_sign": {"agree": 12, "disagree": 0}, "on_each_pair's_order": {"agree": 59, "disagree": 2, "too_close_to_tell": 5}, "mean_difference": 7.57, "mean_absolute_difference_as_percent_of_the_mean_size": 14.6, "mean_absolute_difference_in_changes_between_members_as_percent_of_their_mean_size": 13.6}}}, {"quantity": "the enthalpy of the fastest path's highest saddle over the free reactants at 298 K, in kJ/mol", "methods_and_checks": ["Single points in def2-TZVPD in PySCF, on ωB97X-D3(BJ) structures (or in a few cases ωB97X-V's) that the learned potential OrbMol-v2 proposed, with harmonic thermal terms. Each is one reaction of free molecules in the gas, which was listed by rule, and the pair may react faster in another way. Against measurements on small molecules, ωB97M-V missed three of our five marks. Its reaction enthalpies are off by 7 kJ/mol on average (8%) in 27 cases with no transition metal, which passed, and by 20 (24%) in 14 with one, which missed. Its 16 rates of abstraction are off threefold on average, which passed. Its 12 other rates are off twentyfold, and their changes between like cases by 106%, which missed. The worst are its only two of transition metals: Ti(NMe2)4 with NH3 is ten million times too slow, for no known reason, and Fe(CO)4 with H2, which changes spin, 20,000 times too fast. Its 20 activation energies are off by 7 kJ/mol (42%), which missed. In that order CCSD(T), which lacks that Ti case, is off by 6%, 16%, elevenfold, eightfold and 21%. Four more cases have no calculated rate. Nearly all the rates are of silanes and germanes, and none is of Mo, W, Ru, Rh or Ir, nor of an exchange between centres, a silylation, an addition to an oxo or a transfer of O."], "members": [{"member": "Ti(N(CH3)2)2Cl2 + Al(CH3)3 → Ti(N(CH3)2)2(CH3)Cl + Al(CH3)2Cl", "note": "Its own record has doubts.", "ωB97M-V": -22.6, "PW6B95-D3(BJ)": -29.8, "PBE0-D3(BJ)": -25.5, "r²SCAN-D4": -23.2}, {"member": "Ti(N(CH3)2)2Cl2 + CH3OH → Ti(N(CH3)2)2(CH3O)Cl + HCl", "ωB97M-V": 14.1, "PW6B95-D3(BJ)": 16.6, "PBE0-D3(BJ)": 8.7, "r²SCAN-D4": 1.9}, {"member": "Ti(N(CH3)2)2Cl2 + HCOOH → Ti(N(CH3)2)2(HCOO)Cl + HCl", "note": "Its own record has doubts.", "ωB97M-V": 2.6, "PW6B95-D3(BJ)": 2.9, "PBE0-D3(BJ)": -1.4, "r²SCAN-D4": -7.2}, {"member": "Ti(N(CH3)2)2Cl2 + HI → Ti(N(CH3)2)2ClI + HCl", "ωB97M-V": 44.9, "PW6B95-D3(BJ)": 33.0, "PBE0-D3(BJ)": 24.8, "r²SCAN-D4": 26.3}, {"member": "Ti(N(CH3)2)2Cl2 + Si2H6 → Ti(N(CH3)2)2(SiH3)Cl + SiH3Cl", "ωB97M-V": 159.7, "PW6B95-D3(BJ)": 143.1, "PBE0-D3(BJ)": 150.8, "r²SCAN-D4": 162.7}, {"member": "Ti(N(CH3)2)2Cl2 + Si2H6 → TiH(N(CH3)2)2Cl + SiH3SiH2Cl", "ωB97M-V": 117.5, "PW6B95-D3(BJ)": 106.5, "PBE0-D3(BJ)": 105.0, "r²SCAN-D4": 113.2}, {"member": "Ti(N(CH3)2)2Cl2 + SiH3N(CH3)2 → Ti(N(CH3)2)3Cl + SiH3Cl", "ωB97M-V": 51.7, "PW6B95-D3(BJ)": 47.5, "PBE0-D3(BJ)": 49.7, "r²SCAN-D4": 55.8}, {"member": "Ti(N(CH3)2)2Cl2 + SiH4 → Ti(N(CH3)2)2(SiH3)Cl + HCl", "ωB97M-V": 194.4, "PW6B95-D3(BJ)": 182.2, "PBE0-D3(BJ)": 170.0, "r²SCAN-D4": 177.2}], "agreement": {"margin": 4.0, "all methods": {"on_each_member's_sign": {"agree": 6, "disagree": 0, "too_close_to_tell": 2}, "on_each_pair's_order": {"agree": 28, "disagree": 0}}, "PW6B95-D3(BJ) against ωB97M-V": {"on_each_member's_sign": {"agree": 7, "disagree": 0, "too_close_to_tell": 1}, "on_each_pair's_order": {"agree": 28, "disagree": 0}, "mean_difference": -7.54, "mean_absolute_difference_as_percent_of_the_mean_size": 10.8, "mean_absolute_difference_in_changes_between_members_as_percent_of_their_mean_size": 8.5}, "PBE0-D3(BJ) against ωB97M-V": {"on_each_member's_sign": {"agree": 7, "disagree": 0, "too_close_to_tell": 1}, "on_each_pair's_order": {"agree": 28, "disagree": 0}, "mean_difference": -10.0, "mean_absolute_difference_as_percent_of_the_mean_size": 13.2, "mean_absolute_difference_in_changes_between_members_as_percent_of_their_mean_size": 10.4}, "r²SCAN-D4 against ωB97M-V": {"on_each_member's_sign": {"agree": 6, "disagree": 0, "too_close_to_tell": 2}, "on_each_pair's_order": {"agree": 28, "disagree": 0}, "mean_difference": -6.95, "mean_absolute_difference_as_percent_of_the_mean_size": 11.5, "mean_absolute_difference_in_changes_between_members_as_percent_of_their_mean_size": 11.5}}}]}